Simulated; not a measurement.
{"series": "Thermal ALD on tetragonal WSi₂(112) from WOF4", "what_changes": "the co-reactant", "about": "These values are gathered from the members' own records, and the series may have further members that aren't given here. A pair of members is compared in the methods that have both. The methods disagree on it if two put it in opposite orders, each by more than any stated margin, and it's otherwise too close to tell if one is within that margin. Signs are counted likewise. A percentage is null where the mean size is within the margin. Agreement between methods doesn't show that they're right.", "quantities": [{"quantity": "the lowest temperature at which the film grows, limited or not, in K", "methods_and_checks": ["Our own mean-field simulations of thermal ALD on one face of the film, every 25 °C from 50 to 650 °C, with rate constants from plane-wave DFT: rev-vdW-DF2's structures and vibrations, and each functional's single points. Doses are 10 Pa of the precursor for 2 s and 100 Pa of each co-reactant for 10 s. optB88-vdW is close kin to rev-vdW-DF2, and RPBE has no dispersion, which can give a molecule a false barrier to landing. The model has only the film's own surface and buries free carbon only where a quantity says so, so it can miss the decomposition that ends a real window. It assumes that by-products never return, so that an uphill cycle can run, that a dose of Si or B limits itself, and that just one layer of a compound film can react in a cycle, and mixes freely. It also assumes that H and a co-reactant's own species don't crowd the precursor's, though in DFT's layers they do. Many windows rest on that, so a note gives rev-vdW-DF2's value with shared crowding where it differs. Each cycle has its own list of steps, whose choice can change a carbon-bearing precursor's growth hundreds of times, and decide whether there is any. A full layer can jam, since a step's products need their whole size in it, which can give a false lack of growth. Growth can be very sensitive to those sizes: making one residue 7% smaller cut one cycle's a hundredfold, and giving fragments that differ only in H their own sizes, in place of one, moved some onsets by over 200 K, in several functionals alike. Growth counts as the film's where it's near its composition, the precursor doesn't go on depositing with its residues, and no one foreign solid stays favoured, with over one atom a nm² of its foreign elements on the face, through all the doses (in unlimited growth, the precursor's) of the last cycle, or of most of the last ones where they swing. One usually is after some dose, so a real film may be impure. Growth doesn't count as self-limited where a longer dose of the precursor, or of a co-reactant with Al or Zn, was found to raise the deposit steeply, to several layers. All four functionals put every checked deposition from a halide, a carbonyl or RuO4 too far uphill, by about half of its enthalpy's mean size, so a lack of growth, or etching, may be false even where they agree. This model missed our pass mark against published processes (70% of each outcome right, and temperatures within 50 K, better than guessing their median and 75% in order). So did an earlier version, whose cases guided its changes. It ran at its own doses, on flat faces, and is fitted to no case, but wasn't built blind to any. Growth counted, self-limited or not, at any temperature that the paper tried, unless one foreign solid stayed favoured. The figures are rev-vdW-DF2's. Its new cases are too few for a pass. Of 6 processes that grew the metal, it grew it in 3, but all of those are just old cases with one more dose. In 6 that grew an oxide or a nitride, it grew no metal, but nothing else either. For 7 precursors, its temperatures of decomposition were a mean 219 K from the published ones (42% of the absolute temperature; +162 K with its sign), or 120 K (23%; +40 K) if their carbon can become graphite, against 85 K for guessing their median. Many of the published ones are only upper bounds, and one is disputed. On the old cases, which are no test of the changes, it grew the metal in 19 of the 24 that did (RPBE in 4, and rev-vdW-DF2 in 2 if every adsorbate crowds every other), and wrongly in 3 of the 11 that didn't. It was off by 78 K (16%; +58 K) in 18 lowest reported temperatures of growth, against 47 K for guessing, and by 267 K (50%; +255 K) in 8 of decomposition, or 126 K (24%; +37 K) with graphite, against 86 K. Temperatures outside 50 to 650 °C count as those ends, and without graphite 9 of the 15 precursors didn't decompose below 650 °C. Most of the processes that grew the metal burn the ligands of Ru, Rh or Ir, and none confirms the model's growth from a chloride, or of a silicide or an aluminide. The model also missed our pass mark on published processes for Co, Cu, Ni, Pt, W and four nitrides, with no silicide or aluminide among them. They were listed beforehand, but the model was then changed after runs on closely related cycles, and a few weren't calculated. In rev-vdW-DF2 it grew the metal in 13 of 15 that did (7 if every adsorbate crowds every other, and 4 in RPBE), though two of those were only a Cu precursor's own decomposition. The count stayed at 13 until more of nitrogen's steps were added, which made it 14, but that came after these results had been seen, so the gain is no test. It grew the metal in just 2 of 12 more that had been set aside as poorer tests. It grew a conducting nitride in 2 of 10 that did, and only from 450 °C. Of 28 that gave an oxide, another nitride or nothing, it wrongly grew the conductor in 11 (4 with that crowding), and nothing in 14. With O₂ or O₃ as the only co-reactant, all 12 processes of Co, Cu, Ni and W really gave oxides, but it gave the metal in 7. It was off by a mean 122 K (23% of the absolute temperature; +89 K with its sign) in 11 lowest reported temperatures of growth, most of all on the nitrides, against 79 K for guessing their median. In 11 temperatures of decomposition, many only bounds and none on Cu or Ni, it was off by 264 K (51%; +264 K), or 135 K (26%; +84 K) with graphite, against 66 K. Those figures count as 650 °C the 2 that didn't grow below that, and the 7 that didn't decompose (1 with graphite)."], "members": [{"member": "Si2H6", "note": "None up to 923 K in r²SCAN+rVV10 and RPBE. With shared crowding, 873 K. The cycles already deposit from 848 K in rev-vdW-DF2 (solid SiO2) and 848 K in optB88-vdW (solid SiO2), and only the favouring of that solid keeps this from counting. How much of it would form wasn't calculated. SiO leaves as fast as its vapour pressure in the model allows at 550 to 600 °C in rev-vdW-DF2; 550 to 650 °C in optB88-vdW. That rate is an upper bound, and the pressure can be several powers of ten off, so any etching, onset or end of growth there is unsure. Near or below the simulated amounts of F*, O* and Si*, DFT's layers rebuild the face or react, so their saturation is unsure, and a real face may go on reacting.", "rev-vdW-DF2": 898.0, "optB88-vdW": 923.0}, {"member": "Si3H8", "note": "None up to 923 K in r²SCAN+rVV10 and RPBE. With shared crowding, none. The cycles already deposit from 848 K in rev-vdW-DF2 (solid SiO2) and 848 K in optB88-vdW (solid SiO2), and only the favouring of that solid keeps this from counting. How much of it would form wasn't calculated. SiO leaves as fast as its vapour pressure in the model allows at 550 to 600 °C in rev-vdW-DF2; 550 to 650 °C in optB88-vdW. That rate is an upper bound, and the pressure can be several powers of ten off, so any etching, onset or end of growth there is unsure. Near or below the simulated amounts of F* and O*, DFT's layers rebuild the face or react, so their saturation is unsure, and a real face may go on reacting.", "rev-vdW-DF2": 898.0, "optB88-vdW": 923.0}, {"member": "SiCl4 and then H2", "note": "None up to 923 K in rev-vdW-DF2, r²SCAN+rVV10, optB88-vdW and RPBE. Near or below the simulated amounts of F* and O*, DFT's layers rebuild the face or react, so their saturation is unsure, and a real face may go on reacting."}, {"member": "SiH2Cl2", "note": "None up to 923 K in r²SCAN+rVV10 and RPBE. With shared crowding, none. The cycles already deposit from 848 K in rev-vdW-DF2 (solid SiO2) and 848 K in optB88-vdW (solid SiO2), and only the favouring of that solid keeps this from counting. How much of it would form wasn't calculated. SiO leaves as fast as its vapour pressure in the model allows at 550 to 600 °C in rev-vdW-DF2; 550 to 650 °C in optB88-vdW. That rate is an upper bound, and the pressure can be several powers of ten off, so any etching, onset or end of growth there is unsure. Near or below the simulated amounts of Cl*, F* and O*, DFT's layers rebuild the face or react, so their saturation is unsure, and a real face may go on reacting.", "rev-vdW-DF2": 873.0, "optB88-vdW": 923.0}, {"member": "SiH2I2", "note": "None up to 923 K in r²SCAN+rVV10 and RPBE. With shared crowding, none. The cycles already deposit from 848 K in rev-vdW-DF2 (solid SiO2) and 848 K in optB88-vdW (solid SiO2), and only the favouring of that solid keeps this from counting. How much of it would form wasn't calculated. SiO leaves as fast as its vapour pressure in the model allows at 550 to 600 °C in rev-vdW-DF2; 550 to 650 °C in optB88-vdW. That rate is an upper bound, and the pressure can be several powers of ten off, so any etching, onset or end of growth there is unsure. Near or below the simulated amounts of F*, I* and O*, DFT's layers rebuild the face or react, so their saturation is unsure, and a real face may go on reacting.", "rev-vdW-DF2": 898.0, "optB88-vdW": 923.0}, {"member": "SiH3CH3", "note": "None up to 923 K in r²SCAN+rVV10 and RPBE. The cycles already deposit from 848 K in rev-vdW-DF2 (solid SiO2) and 848 K in optB88-vdW (solid SiO2), and only the favouring of that solid keeps this from counting. How much of it would form wasn't calculated. SiO leaves as fast as its vapour pressure in the model allows at 550 to 600 °C in rev-vdW-DF2; 550 to 650 °C in optB88-vdW. That rate is an upper bound, and the pressure can be several powers of ten off, so any etching, onset or end of growth there is unsure. Near or below the simulated amounts of F*, O* and Si*, DFT's layers rebuild the face or react, so their saturation is unsure, and a real face may go on reacting.", "rev-vdW-DF2": 873.0, "optB88-vdW": 923.0}, {"member": "SiH3Cl", "note": "None up to 923 K in r²SCAN+rVV10, optB88-vdW and RPBE. With shared crowding, 873 K. The cycles already deposit from 848 K in rev-vdW-DF2 (solid SiO2) and 523 K in optB88-vdW (solid SiO2), and only the favouring of that solid keeps this from counting. How much of it would form wasn't calculated. SiO leaves as fast as its vapour pressure in the model allows at 550 to 625 °C in rev-vdW-DF2; 550 to 650 °C in optB88-vdW. That rate is an upper bound, and the pressure can be several powers of ten off, so any etching, onset or end of growth there is unsure. Near or below the simulated amounts of Cl*, F*, O* and Si*, DFT's layers rebuild the face or react, so their saturation is unsure, and a real face may go on reacting.", "rev-vdW-DF2": 898.0}, {"member": "SiH3N(CH3)2", "note": "None up to 923 K in r²SCAN+rVV10 and RPBE. With shared crowding, none. The cycles already deposit from 848 K in rev-vdW-DF2 (solid SiO2) and 848 K in optB88-vdW (solid SiO2), and only the favouring of that solid keeps this from counting. How much of it would form wasn't calculated. SiO leaves as fast as its vapour pressure in the model allows at 550 to 600 °C in rev-vdW-DF2; 550 to 650 °C in optB88-vdW. That rate is an upper bound, and the pressure can be several powers of ten off, so any etching, onset or end of growth there is unsure. Near or below the simulated amounts of F*, O* and Si*, DFT's layers rebuild the face or react, so their saturation is unsure, and a real face may go on reacting.", "rev-vdW-DF2": 873.0, "optB88-vdW": 923.0}, {"member": "SiH4", "note": "None up to 923 K in r²SCAN+rVV10 and RPBE. With shared crowding, none. The cycles already deposit from 848 K in rev-vdW-DF2 (solid SiO2) and 848 K in optB88-vdW (solid SiO2), and only the favouring of that solid keeps this from counting. How much of it would form wasn't calculated. SiO leaves as fast as its vapour pressure in the model allows at 550 to 600 °C in rev-vdW-DF2; 550 to 650 °C in optB88-vdW. That rate is an upper bound, and the pressure can be several powers of ten off, so any etching, onset or end of growth there is unsure. Near or below the simulated amounts of F*, O* and Si*, DFT's layers rebuild the face or react, so their saturation is unsure, and a real face may go on reacting.", "rev-vdW-DF2": 898.0, "optB88-vdW": 923.0}, {"member": "SiH4 and then H2", "note": "None up to 923 K in r²SCAN+rVV10 and RPBE. With shared crowding, none. The cycles already deposit from 823 K in rev-vdW-DF2 (solid SiO2) and 498 K in optB88-vdW (solid SiO2), and only the favouring of that solid keeps this from counting. How much of it would form wasn't calculated. SiO leaves as fast as its vapour pressure in the model allows at 550 to 600 °C in rev-vdW-DF2; 550 to 650 °C in optB88-vdW. That rate is an upper bound, and the pressure can be several powers of ten off, so any etching, onset or end of growth there is unsure. Near or below the simulated amounts of F*, O* and Si*, DFT's layers rebuild the face or react, so their saturation is unsure, and a real face may go on reacting.", "rev-vdW-DF2": 898.0, "optB88-vdW": 923.0}, {"member": "SiHCl3 and then H2", "note": "None up to 923 K in rev-vdW-DF2, r²SCAN+rVV10, optB88-vdW and RPBE. Near or below the simulated amounts of F* and O*, DFT's layers rebuild the face or react, so their saturation is unsure, and a real face may go on reacting."}], "agreement": {"margin": 25.0, "optB88-vdW against rev-vdW-DF2": {"on_each_member's_sign": {"agree": 8, "disagree": 0}, "on_each_pair's_order": {"agree": 0, "disagree": 0, "too_close_to_tell": 28}, "mean_difference": 34.4, "mean_absolute_difference_as_percent_of_the_mean_size": 3.9, "mean_absolute_difference_in_changes_between_members_as_percent_of_their_mean_size": null}}}, {"quantity": "the width of the film's window of self-limited growth up to 400 °C, in K (25 for each temperature in it)", "methods_and_checks": ["Our own mean-field simulations of thermal ALD on one face of the film, every 25 °C from 50 to 650 °C, with rate constants from plane-wave DFT: rev-vdW-DF2's structures and vibrations, and each functional's single points. Doses are 10 Pa of the precursor for 2 s and 100 Pa of each co-reactant for 10 s. optB88-vdW is close kin to rev-vdW-DF2, and RPBE has no dispersion, which can give a molecule a false barrier to landing. The model has only the film's own surface and buries free carbon only where a quantity says so, so it can miss the decomposition that ends a real window. It assumes that by-products never return, so that an uphill cycle can run, that a dose of Si or B limits itself, and that just one layer of a compound film can react in a cycle, and mixes freely. It also assumes that H and a co-reactant's own species don't crowd the precursor's, though in DFT's layers they do. Many windows rest on that, so a note gives rev-vdW-DF2's value with shared crowding where it differs. Each cycle has its own list of steps, whose choice can change a carbon-bearing precursor's growth hundreds of times, and decide whether there is any. A full layer can jam, since a step's products need their whole size in it, which can give a false lack of growth. Growth can be very sensitive to those sizes: making one residue 7% smaller cut one cycle's a hundredfold, and giving fragments that differ only in H their own sizes, in place of one, moved some onsets by over 200 K, in several functionals alike. Growth counts as the film's where it's near its composition, the precursor doesn't go on depositing with its residues, and no one foreign solid stays favoured, with over one atom a nm² of its foreign elements on the face, through all the doses (in unlimited growth, the precursor's) of the last cycle, or of most of the last ones where they swing. One usually is after some dose, so a real film may be impure. Growth doesn't count as self-limited where a longer dose of the precursor, or of a co-reactant with Al or Zn, was found to raise the deposit steeply, to several layers. All four functionals put every checked deposition from a halide, a carbonyl or RuO4 too far uphill, by about half of its enthalpy's mean size, so a lack of growth, or etching, may be false even where they agree. This model missed our pass mark against published processes (70% of each outcome right, and temperatures within 50 K, better than guessing their median and 75% in order). So did an earlier version, whose cases guided its changes. It ran at its own doses, on flat faces, and is fitted to no case, but wasn't built blind to any. Growth counted, self-limited or not, at any temperature that the paper tried, unless one foreign solid stayed favoured. The figures are rev-vdW-DF2's. Its new cases are too few for a pass. Of 6 processes that grew the metal, it grew it in 3, but all of those are just old cases with one more dose. In 6 that grew an oxide or a nitride, it grew no metal, but nothing else either. For 7 precursors, its temperatures of decomposition were a mean 219 K from the published ones (42% of the absolute temperature; +162 K with its sign), or 120 K (23%; +40 K) if their carbon can become graphite, against 85 K for guessing their median. Many of the published ones are only upper bounds, and one is disputed. On the old cases, which are no test of the changes, it grew the metal in 19 of the 24 that did (RPBE in 4, and rev-vdW-DF2 in 2 if every adsorbate crowds every other), and wrongly in 3 of the 11 that didn't. It was off by 78 K (16%; +58 K) in 18 lowest reported temperatures of growth, against 47 K for guessing, and by 267 K (50%; +255 K) in 8 of decomposition, or 126 K (24%; +37 K) with graphite, against 86 K. Temperatures outside 50 to 650 °C count as those ends, and without graphite 9 of the 15 precursors didn't decompose below 650 °C. Most of the processes that grew the metal burn the ligands of Ru, Rh or Ir, and none confirms the model's growth from a chloride, or of a silicide or an aluminide. The model also missed our pass mark on published processes for Co, Cu, Ni, Pt, W and four nitrides, with no silicide or aluminide among them. They were listed beforehand, but the model was then changed after runs on closely related cycles, and a few weren't calculated. In rev-vdW-DF2 it grew the metal in 13 of 15 that did (7 if every adsorbate crowds every other, and 4 in RPBE), though two of those were only a Cu precursor's own decomposition. The count stayed at 13 until more of nitrogen's steps were added, which made it 14, but that came after these results had been seen, so the gain is no test. It grew the metal in just 2 of 12 more that had been set aside as poorer tests. It grew a conducting nitride in 2 of 10 that did, and only from 450 °C. Of 28 that gave an oxide, another nitride or nothing, it wrongly grew the conductor in 11 (4 with that crowding), and nothing in 14. With O₂ or O₃ as the only co-reactant, all 12 processes of Co, Cu, Ni and W really gave oxides, but it gave the metal in 7. It was off by a mean 122 K (23% of the absolute temperature; +89 K with its sign) in 11 lowest reported temperatures of growth, most of all on the nitrides, against 79 K for guessing their median. In 11 temperatures of decomposition, many only bounds and none on Cu or Ni, it was off by 264 K (51%; +264 K), or 135 K (26%; +84 K) with graphite, against 66 K. Those figures count as 650 °C the 2 that didn't grow below that, and the 7 that didn't decompose (1 with graphite)."], "members": [{"member": "Si2H6", "note": "SiO leaves as fast as its vapour pressure in the model allows at 550 to 600 °C in rev-vdW-DF2; 550 to 650 °C in optB88-vdW. That rate is an upper bound, and the pressure can be several powers of ten off, so any etching, onset or end of growth there is unsure. Near or below the simulated amounts of F*, O* and Si*, DFT's layers rebuild the face or react, so their saturation is unsure, and a real face may go on reacting.", "rev-vdW-DF2": 0.0, "r²SCAN+rVV10": 0.0, "optB88-vdW": 0.0, "RPBE": 0.0}, {"member": "Si3H8", "note": "SiO leaves as fast as its vapour pressure in the model allows at 550 to 600 °C in rev-vdW-DF2; 550 to 650 °C in optB88-vdW. That rate is an upper bound, and the pressure can be several powers of ten off, so any etching, onset or end of growth there is unsure. Near or below the simulated amounts of F* and O*, DFT's layers rebuild the face or react, so their saturation is unsure, and a real face may go on reacting.", "rev-vdW-DF2": 0.0, "r²SCAN+rVV10": 0.0, "optB88-vdW": 0.0, "RPBE": 0.0}, {"member": "SiCl4 and then H2", "note": "Near or below the simulated amounts of F* and O*, DFT's layers rebuild the face or react, so their saturation is unsure, and a real face may go on reacting.", "rev-vdW-DF2": 0.0, "r²SCAN+rVV10": 0.0, "optB88-vdW": 0.0, "RPBE": 0.0}, {"member": "SiH2Cl2", "note": "SiO leaves as fast as its vapour pressure in the model allows at 550 to 600 °C in rev-vdW-DF2; 550 to 650 °C in optB88-vdW. That rate is an upper bound, and the pressure can be several powers of ten off, so any etching, onset or end of growth there is unsure. Near or below the simulated amounts of Cl*, F* and O*, DFT's layers rebuild the face or react, so their saturation is unsure, and a real face may go on reacting.", "rev-vdW-DF2": 0.0, "r²SCAN+rVV10": 0.0, "optB88-vdW": 0.0, "RPBE": 0.0}, {"member": "SiH2I2", "note": "SiO leaves as fast as its vapour pressure in the model allows at 550 to 600 °C in rev-vdW-DF2; 550 to 650 °C in optB88-vdW. That rate is an upper bound, and the pressure can be several powers of ten off, so any etching, onset or end of growth there is unsure. Near or below the simulated amounts of F*, I* and O*, DFT's layers rebuild the face or react, so their saturation is unsure, and a real face may go on reacting.", "rev-vdW-DF2": 0.0, "r²SCAN+rVV10": 0.0, "optB88-vdW": 0.0, "RPBE": 0.0}, {"member": "SiH3CH3", "note": "SiO leaves as fast as its vapour pressure in the model allows at 550 to 600 °C in rev-vdW-DF2; 550 to 650 °C in optB88-vdW. That rate is an upper bound, and the pressure can be several powers of ten off, so any etching, onset or end of growth there is unsure. Near or below the simulated amounts of F*, O* and Si*, DFT's layers rebuild the face or react, so their saturation is unsure, and a real face may go on reacting.", "rev-vdW-DF2": 0.0, "r²SCAN+rVV10": 0.0, "optB88-vdW": 0.0, "RPBE": 0.0}, {"member": "SiH3Cl", "note": "SiO leaves as fast as its vapour pressure in the model allows at 550 to 625 °C in rev-vdW-DF2; 550 to 650 °C in optB88-vdW. That rate is an upper bound, and the pressure can be several powers of ten off, so any etching, onset or end of growth there is unsure. Near or below the simulated amounts of Cl*, F*, O* and Si*, DFT's layers rebuild the face or react, so their saturation is unsure, and a real face may go on reacting.", "rev-vdW-DF2": 0.0, "r²SCAN+rVV10": 0.0, "optB88-vdW": 0.0, "RPBE": 0.0}, {"member": "SiH3N(CH3)2", "note": "SiO leaves as fast as its vapour pressure in the model allows at 550 to 600 °C in rev-vdW-DF2; 550 to 650 °C in optB88-vdW. That rate is an upper bound, and the pressure can be several powers of ten off, so any etching, onset or end of growth there is unsure. Near or below the simulated amounts of F*, O* and Si*, DFT's layers rebuild the face or react, so their saturation is unsure, and a real face may go on reacting.", "rev-vdW-DF2": 0.0, "r²SCAN+rVV10": 0.0, "optB88-vdW": 0.0, "RPBE": 0.0}, {"member": "SiH4", "note": "SiO leaves as fast as its vapour pressure in the model allows at 550 to 600 °C in rev-vdW-DF2; 550 to 650 °C in optB88-vdW. That rate is an upper bound, and the pressure can be several powers of ten off, so any etching, onset or end of growth there is unsure. Near or below the simulated amounts of F*, O* and Si*, DFT's layers rebuild the face or react, so their saturation is unsure, and a real face may go on reacting.", "rev-vdW-DF2": 0.0, "r²SCAN+rVV10": 0.0, "optB88-vdW": 0.0, "RPBE": 0.0}, {"member": "SiH4 and then H2", "note": "SiO leaves as fast as its vapour pressure in the model allows at 550 to 600 °C in rev-vdW-DF2; 550 to 650 °C in optB88-vdW. That rate is an upper bound, and the pressure can be several powers of ten off, so any etching, onset or end of growth there is unsure. Near or below the simulated amounts of F*, O* and Si*, DFT's layers rebuild the face or react, so their saturation is unsure, and a real face may go on reacting.", "rev-vdW-DF2": 0.0, "r²SCAN+rVV10": 0.0, "optB88-vdW": 0.0, "RPBE": 0.0}, {"member": "SiHCl3 and then H2", "note": "Near or below the simulated amounts of F* and O*, DFT's layers rebuild the face or react, so their saturation is unsure, and a real face may go on reacting.", "rev-vdW-DF2": 0.0, "r²SCAN+rVV10": 0.0, "optB88-vdW": 0.0, "RPBE": 0.0}], "agreement": {"margin": 25.0, "all methods but RPBE": {"on_each_member's_sign": {"agree": 0, "disagree": 0, "too_close_to_tell": 11}, "on_each_pair's_order": {"agree": 0, "disagree": 0, "too_close_to_tell": 55}}, "all methods": {"on_each_member's_sign": {"agree": 0, "disagree": 0, "too_close_to_tell": 11}, "on_each_pair's_order": {"agree": 0, "disagree": 0, "too_close_to_tell": 55}}, "r²SCAN+rVV10 against rev-vdW-DF2": {"on_each_member's_sign": {"agree": 0, "disagree": 0, "too_close_to_tell": 11}, "on_each_pair's_order": {"agree": 0, "disagree": 0, "too_close_to_tell": 55}, "mean_difference": 0.0, "mean_absolute_difference_as_percent_of_the_mean_size": null, "mean_absolute_difference_in_changes_between_members_as_percent_of_their_mean_size": null}, "optB88-vdW against rev-vdW-DF2": {"on_each_member's_sign": {"agree": 0, "disagree": 0, "too_close_to_tell": 11}, "on_each_pair's_order": {"agree": 0, "disagree": 0, "too_close_to_tell": 55}, "mean_difference": 0.0, "mean_absolute_difference_as_percent_of_the_mean_size": null, "mean_absolute_difference_in_changes_between_members_as_percent_of_their_mean_size": null}, "RPBE against rev-vdW-DF2": {"on_each_member's_sign": {"agree": 0, "disagree": 0, "too_close_to_tell": 11}, "on_each_pair's_order": {"agree": 0, "disagree": 0, "too_close_to_tell": 55}, "mean_difference": 0.0, "mean_absolute_difference_as_percent_of_the_mean_size": null, "mean_absolute_difference_in_changes_between_members_as_percent_of_their_mean_size": null}}}]}